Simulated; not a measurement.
{"material": "P-3m1 Ge₂Sb₂Te₅(0001) on Fm-3m PbSe(111)", "family": "junctions of semiconductors and insulators", "design": {"substrate": "PbSe", "film": "Ge2Sb2Te5", "fit": 1}, "method": "One abrupt interface between two stoichiometric slabs in vacuum, at 0 K, with the film strained to the substrate. Indices are on the axes of each space group's standard setting. Each crystal was relaxed beforehand in r²SCAN+rVV10 in VASP. The learned potential PET-MAD ranked its faces and endings, and with D3 chose the arrangement, and but for magnetic metals and some other magnets set the film's thinning and inner displacements and each slab's far face, which DFT holds as they are. r²SCAN+rVV10 in our DFT code (PAW, 480 eV, dipole correction) relaxed up to 6 Å on each side of the interface, and the same atoms of each slab alone, for up to three pairs of endings. The values are those of the pair with the highest work of separation less the cost of its two cuts, which is the potential's less what the bare slabs gain in DFT. Band edges are those of the unstrained bulk crystals in HSE06, plus any spin–orbit shift, lined up by the atoms' potentials in each slab's middle, and followed to the interface along any field there. The spin–orbit shifts of PbSe and Ge₂Sb₂Te₅ are HSE06's own, on that build. They're how far the whole zone's edges move, against the mean potential, when the coupling is turned on.", "check_against_measurements": {"summary": "The valence offsets were compared with published measurements on 103 pairs, whatever face was measured, and the conduction offsets on 40, many of them derived from measured gaps. They were 0.91 and 0.93 eV off (root mean square). Half of the valence offsets were within 0.38 eV, but 19 missed by over 1 eV, and the worst by 3.9 eV. Sorted afterwards, those with a face that is said to be made neutral by a partly filled plane, or with a warning of a field, did no better than predicting no change, and those with a gap of over 6 eV were about 1.2 eV off. The work and the dipole are unchecked. About a fifth of the library was added after this comparison: most of its magnets, ordered alloys and semimetals, every crystal of over 24 atoms, and those with Pr, Nd or a noble gas.", "properties": {"valence offset": {"bar": "missed, with a mean error in a change of 0.92 eV, against a bar of 0.35 and 1.76 for predicting no change", "least_change_taken_as_resolved": "0.95 eV"}, "conduction offset": {"bar": "missed, with a mean error in a change of 0.70 eV, against a bar of 0.35 and 1.42 for predicting no change", "least_change_taken_as_resolved": "0.95 eV"}}}, "known_limit": "Our DFT code often warns that a k-mesh, which is shifted off Γ, lacks the crystal's symmetry. For 107 bulk crystals with that warning, the HSE06 gaps were within 0.1 eV of VASP's. Its effect on the slabs is untested.", "warnings": ["Ge₂Sb₂Te₅ is a small ordered cell, which stands for a crystal whose mixed atoms are usually disordered. Its gap and band edges may differ from a random one's by a few tenths of an eV.", "Nothing tests how far the two crystals would react in time, or whether this interface could be grown. Other faces, endings or oxygen contents can give very different values."], "caution": "Some of these results are doubtful; see the notes after them.", "substrate": {"formula": "PbSe", "space_group": "Fm-3m", "lattice_lengths_A": [6.145, 6.145, 6.145], "face": "(111)", "cells_in_the_ending": 2, "outer_planes_before_relaxing": "Pb, Se₂ at 1.8 Å", "on_the_relaxed_bare_face": "each element's outermost atom lies at a depth of 0.0 Å for Pb and 1.3 Å for Se", "hse06_gap_eV": 0.15, "r2scan_rvv10_gap_without_spin_orbit_coupling_eV": 0.57, "spin_orbit_coupling_included": true, "bare_ionisation_energy_eV": 4.08, "bare_electron_affinity_eV": 3.92}, "film": {"formula": "Ge2Sb2Te5", "space_group": "P-3m1", "lattice_lengths_A": [4.243, 4.243, 17.33], "face": "(0001)", "cells_in_the_ending": 1, "outer_planes_before_relaxing": "Te, Sb at 1.7 Å", "on_the_relaxed_bare_face": "each element's outermost atom lies at a depth of 0.0 Å for Te, 1.7 Å for Sb and 5.3 Å for Ge", "note": "The lattice lengths are the unstrained crystal's, and the bare levels the strained film's.", "hse06_gap_eV": 0.3, "r2scan_rvv10_gap_without_spin_orbit_coupling_eV": 0.37, "spin_orbit_coupling_included": true, "bare_ionisation_energy_eV": 4.75, "bare_electron_affinity_eV": 4.45}, "fit": "2 cells of Ge₂Sb₂Te₅(0001) on 2 of PbSe(111), with [11-20] along [1-10], in 32.7 Å² and 64 atoms; the film is strained by +2.4% and +2.4% in the plane and −2.2% along its normal", "values": {"valence_offset_eV": -0.39, "conduction_offset_eV": -0.23, "work_of_separation_J_per_m2": 0.36, "shortest_distance_across_A": 3.44, "interface_dipole_eV": 0.28, "alignment": "a broken gap (type III), with the lower conduction edge in Ge₂Sb₂Te₅ and the higher valence edge in PbSe"}, "standard_errors": {"valence_offset_eV": 0.2, "conduction_offset_eV": 0.2, "interface_dipole_eV": 0.2}, "definitions": {"valence_offset_eV": "The film's valence edge less the substrate's.", "conduction_offset_eV": "The film's conduction edge less the substrate's.", "work_of_separation_J_per_m2": "The energy to part the interface into two relaxed slabs, with the film still strained.", "shortest_distance_across_A": "The shortest distance between an atom of the substrate and one of the film.", "interface_dipole_eV": "How far joining raises the film's levels against the substrate's, from where a common vacuum level puts them.", "standard_errors": "Rough allowances for tied endings, a field in a slab, charge in r²SCAN's bands or a semimetal's gap on the k-mesh. They aren't statistical, and leave out the method's own error."}, "search": ["the learned potential PET-MAD, with D3's dispersion, relaxed 32 placings, and has a work of separation of 0.43 J/m² for this one", "PbSe(111) is made neutral by a partly filled outer plane, and ends, before relaxing and in 2 cells of its face, in Pb, Se₂ at 1.8 Å", "Ge₂Sb₂Te₅ ends, before relaxing and in one cell of its face, in Te, Sb at 1.7 Å"], "other_endings": [], "bonding": "shortest distance across 3.44 Å (Te–Pb, the film's atom first); contacts within 1.17 times their covalent radii and 0.7 Å of both atoms' shortest: none", "structure": {"cell_A": [[-2.173, 3.763, 0.0], [-6.518, -3.763, 0.0], [0.0, 0.0, 71.68]], "symbols": "Pb Se Se Pb Pb Se Se Pb Pb Se Se Pb Pb Se Se Pb Pb Se Se Pb Pb Se Se Pb Pb Se Se Pb Te Sb Te Ge Te Ge Te Sb Te Te Sb Te Ge Te Ge Te Sb Te Te Sb Te Ge Te Ge Te Sb Te Te Sb Te Ge Te Ge Te Sb Te", "substrate_atoms": 28, "positions_from_the_learned_potential_A": [[-4.45, 2.45, 7.14], [-4.28, -2.46, 8.63], [-2.26, 1.2, 8.51], [-2.18, 3.75, 10.45], [-4.4, -0.03, 10.31], [-2.12, -1.22, 12.21], [-6.57, -1.28, 12.14], [-4.35, -2.51, 13.95], [-2.17, 1.25, 13.95], [-0.0, -0.0, 15.72], [-4.35, -0.0, 15.72], [-2.17, -1.25, 17.5], [-6.52, -1.25, 17.5], [-4.35, -2.51, 19.27], [-2.17, 1.25, 19.27], [-0.0, -0.0, 21.04], [-4.35, -0.0, 21.04], [-2.17, -1.25, 22.82], [-6.52, -1.25, 22.82], [-4.35, -2.51, 24.59], [-2.17, 1.25, 24.59], [-6.48, -3.74, 26.32], [-4.39, -0.02, 26.28], [-2.13, -1.22, 28.22], [-6.53, -1.26, 28.12], [-4.32, -2.49, 29.89], [-2.2, 1.25, 29.86], [-4.27, 0.05, 31.33], [-0.05, -0.02, 64.54], [-2.23, 1.25, 62.89], [-6.57, -1.27, 60.91], [-0.06, -0.01, 59.28], [-2.23, 1.24, 57.59], [-6.58, -1.26, 55.9], [-0.06, -0.02, 54.27], [-2.23, 1.24, 52.29], [-6.57, -1.27, 50.63], [-0.06, -0.01, 47.6], [-2.24, 1.24, 45.95], [-6.58, -1.27, 43.97], [-0.06, -0.01, 42.34], [-2.23, 1.24, 40.65], [-6.58, -1.26, 38.96], [-0.07, -0.02, 37.28], [-2.21, 1.25, 35.41], [-6.59, -1.28, 33.65], [-4.4, -0.02, 64.54], [-4.41, -2.52, 62.89], [-2.23, -1.27, 60.91], [-4.41, -0.01, 59.28], [-4.4, -2.52, 57.59], [-2.24, -1.26, 55.9], [-4.4, -0.02, 54.27], [-4.41, -2.52, 52.29], [-2.23, -1.27, 50.63], [-4.4, -0.01, 47.6], [-4.41, -2.52, 45.95], [-2.23, -1.27, 43.97], [-4.41, -0.01, 42.34], [-4.4, -2.52, 40.65], [-2.24, -1.26, 38.96], [-4.38, -0.0, 37.3], [-4.41, -2.52, 35.3], [-2.2, -1.25, 33.71]], "relaxed_positions_A": [[-4.45, 2.45, 7.14], [-4.28, -2.46, 8.63], [-2.26, 1.2, 8.51], [-2.18, 3.75, 10.45], [-4.4, -0.03, 10.31], [-2.12, -1.22, 12.21], [-6.57, -1.28, 12.14], [-4.35, -2.51, 13.95], [-2.17, 1.25, 13.95], [0.0, 0.0, 15.72], [-4.35, 0.0, 15.72], [-2.17, -1.25, 17.5], [-6.52, -1.25, 17.5], [-4.35, -2.51, 19.27], [-2.17, 1.25, 19.27], [0.0, 0.0, 21.04], [-4.35, 0.0, 21.04], [-2.17, -1.25, 22.82], [-6.52, -1.25, 22.82], [-4.35, -2.51, 24.59], [-2.17, 1.25, 24.59], [-6.5, -3.75, 26.38], [-4.38, -0.02, 26.34], [-2.11, -1.21, 28.22], [-6.51, -1.25, 28.06], [-4.35, -2.51, 29.94], [-2.19, 1.25, 29.9], [-4.27, 0.05, 31.26], [-0.05, -0.02, 64.52], [-2.23, 1.24, 62.86], [-6.57, -1.27, 60.89], [-0.06, -0.01, 59.26], [-2.23, 1.24, 57.57], [-6.58, -1.27, 55.88], [-0.06, -0.02, 54.25], [-2.23, 1.24, 52.26], [-6.57, -1.27, 50.6], [-0.06, -0.02, 47.58], [-2.24, 1.24, 45.93], [-6.58, -1.27, 43.94], [-0.06, -0.01, 42.32], [-2.23, 1.24, 40.63], [-6.58, -1.27, 38.94], [-0.04, -0.01, 37.29], [-2.19, 1.26, 35.37], [-6.59, -1.28, 33.6], [-4.4, -0.02, 64.52], [-4.41, -2.52, 62.86], [-2.23, -1.27, 60.89], [-4.41, -0.01, 59.26], [-4.4, -2.53, 57.57], [-2.24, -1.27, 55.88], [-4.4, -0.02, 54.25], [-4.41, -2.52, 52.26], [-2.23, -1.27, 50.6], [-4.4, -0.02, 47.58], [-4.41, -2.52, 45.93], [-2.23, -1.27, 43.94], [-4.41, -0.01, 42.32], [-4.4, -2.53, 40.63], [-2.24, -1.27, 38.94], [-4.4, -0.02, 37.27], [-4.4, -2.52, 35.27], [-2.18, -1.25, 33.67]], "largest_force_eV_per_A": 0.025}, "notes_on_the_results": {"warnings": ["PbSe's bare levels, and so the dipole, are those of its partly filled plane, and may be far from a real surface's. So may the line-up, where the crystals hardly bond.", "Spin–orbit coupling may close or invert PbSe's gap, so its edges may be out by a few tenths of an eV.", "Spin–orbit coupling may close or invert Ge₂Sb₂Te₅'s gap, so its edges may be out by a few tenths of an eV.", "In r²SCAN's narrower gaps the two crystals' bands overlap, so charge that passes between them may make the offsets too small.", "The comparison with measurements had no search of the whole zone, and took every spin–orbit shift from r²SCAN, so it doesn't test how the edges of PbSe and Ge₂Sb₂Te₅ are found here."]}, "run_times": ["structure search with the learned potential PET-MAD and D3 (64 atoms): 99 s on 16 vCPUs (AMD EPYC).", "r²SCAN+rVV10 potentials and edges of a bulk crystal in our DFT code, 2 runs (2 to 9 atoms): 4 to 9 s each on 16 vCPUs (AMD EPYC).", "HSE06 band edges of a bulk crystal in our DFT code, 2 runs (2 to 9 atoms): 6 to 17 s each on 16 vCPUs (AMD EPYC).", "r²SCAN+rVV10 relaxation of a slab in our DFT code, 3 runs (28 to 64 atoms): 30 to 221 s each on 16 vCPUs (AMD EPYC, Intel Xeon).", "r²SCAN+rVV10 single point of a slab in our DFT code, 3 runs (28 to 64 atoms): 23 to 191 s each on 16 vCPUs (AMD EPYC).", "HSE06 band edges of PbSe, at listed points and over the zone, in our DFT code (2 atoms): 9 s on 16 vCPUs (Intel Xeon).", "HSE06 band edges of PbSe over the zone, without and with spin–orbit coupling, each started from r²SCAN, in our DFT code (2 atoms): 41 s on 16 vCPUs (Intel Xeon).", "HSE06 band edges of Ge₂Sb₂Te₅, at listed points and over the zone, in our DFT code (9 atoms): 21 s on 16 vCPUs (Intel Xeon).", "HSE06 band edges of Ge₂Sb₂Te₅ over the zone, without and with spin–orbit coupling, each started from r²SCAN, in our DFT code (9 atoms): 351 s on 16 vCPUs (Intel Xeon)."]}